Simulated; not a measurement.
{"property": "binding of a point defect to a dislocation", "host": "Rh", "host_structure": "fcc", "dislocation": "1/2⟨110⟩ edge dislocation", "burgers_vector": "1/2⟨110⟩, 2.67 Å long", "line": "⟨112⟩", "glide_plane": "{111}", "defect": "interstitial Cl", "series": ["Interstitials at the 1/2⟨110⟩ edge dislocation in Rh, by defect", "Interstitial Cl at the dislocations of Rh, by dislocation", "Interstitial Cl at the 1/2⟨110⟩ edge dislocation in fcc elements, by host"], "definition": "The defect's energy in the perfect crystal less that at its best place found at the core, each over the same cell without it, so that a positive value means attraction. The defect is defined by the atoms added and removed, and may take any shape.", "cell": "A periodic cell of 744 atoms, 9.3 Å long along the line, has two straight dislocations of opposite sign. Each lies 24 Å from the nearest other, and the cell was strained to cancel its mean normal stresses across the line, which leaves shear stresses of up to 1.4 GPa. Like dislocations repeat every 42 Å on a glide plane, which makes a split or spread core narrower than a lone one. One dislocation takes the defect.", "method": "Plane-wave PAW DFT in our DFT code, at 0 K, with no vibrations or spin–orbit coupling. Every run has a cutoff of 330 eV (the middle of its fade, and below the program's default for many elements), with our DFT code's larger frozen core for Rh, and Gaussian smearing of 0.25 eV. PBEsol relaxed the structures, at its own lattice. The values in r²SCAN and RPBE are single points on those, scaled to each one's own volume. Each supercell's energy follows our DFT code's search for lower electronic states, magnetic ones included. The reference is a perfect supercell of 288 atoms with the same length along the line. Forces are under 0.02 eV/Å, with the atoms over 11 Å across the line from the defect held, on a 1×1×2 k-mesh that is shifted by a quarter step. Half-shifted meshes of 2×2×7 and 3×3×7 in the two cells, run from the same moments with no new search, change PBEsol's binding by +0.16 eV, which is added to each method's value. They also decide between places within 0.08 eV.", "search": "At the core the learned potential PET-MAD made 72 relaxations, from unlike hollows and other places and from random leaps. DFT relaxed 4 structures: the lowest of those. The perfect crystal was searched likewise, with 1 in DFT.", "known_errors": "This kind of calculation narrowly missed its check against measurements. r²SCAN gave 9 of 13 bindings within a factor of 1.5 (median error 18%), while H in Al, N in Fe, O in Ta and Ag in Al were 36 to 70% too weak. Differences between like cases had 13 of 16 signs right, but a median error of 53%, where 50% was allowed. That covers only the hosts Al, Fe, Ni, Cu, Ag, Ta and W. In a test with embedded-atom potentials, this cell bound a vacancy 16% more strongly in Al and 26% more strongly in Cu than a cell over twice as wide. In 5 DFT repeats, a line at least half as long again changed the binding by 0.015 eV (3%) on average. In 11 random cases, a search twice as wide and from another seed changed none by over 0.03 eV (3%). On nine bindings in Al, Cu, Mo and W, eight of them in smaller cells, r²SCAN in VASP differed by 0.012 eV (2%) on average, and by at most 0.035 eV (9%). On 27 in Al, Nb and Ta it differed by 0.029 eV (4%) on average, and most for Fe, whose moments differed too: by 0.12 eV (14%) in Ta, and by 0.23 eV in Nb, where our DFT code found no binding. In 58 tests of r²SCAN, PBEsol and RPBE on small cells, these settings gave forces within 0.5% of those at 600 eV with the default cores.", "binding_energy_eV": {"PBEsol": 3.48, "r²SCAN": 3.73, "RPBE": 3.31}, "agreement": "All find attraction. They span 0.42 eV, or 12% of their mean size.", "by_place": {"about": "PBEsol's binding at each unlike place that it relaxed, on the relaxations' mesh, plus the finer meshes' change of the best place's binding. So the other rows can be 0.1 eV off.", "columns": ["x from the core's middle (Å)", "y", "the clean site's volume (% over the crystal's)", "nearest atoms", "binding (eV)"], "rows": [[0.2, 1.2, 3.8, "5 Rh at 2.25–2.36 Å", 3.48], [-2.8, 1.3, 3.3, "5 Rh at 2.21–2.35 Å", 3.1], [-4.0, 2.1, 5.7, "6 Rh at 2.20–2.42 Å", 2.89], [5.6, 2.1, 4.8, "6 Rh at 2.17–2.52 Å", 2.56]]}, "structures_in_PBEsol": {"about": "Of the main states. Atoms are given in Å from the guest, with z along the line, and at the core y normal to {111}. The crystal's nearest neighbours are 2.67 Å apart. An interstitial's clean site is the six nearest atoms of the clean cell. A Löwdin charge depends on its basis, and suits only a comparison of the two places.", "clean_core": {"atoms_unlike_the_crystal's_by_common_neighbour_analysis_in_4.63_ang_of_line": {"hcp": 10, "other": 8}}, "at_the_core": {"ang_from_the_core's_middle": 1.2, "side": "away from the extra half-plane (stretched)", "clean_site's_Voronoi_volume_percent_over_the_crystal's": 3.8, "nearest_atoms": "5 Rh at 2.25–2.36 Å", "host_atoms_that_moved_over_0.3_bonds": 0, "Lowdin_charge_e": 0.21, "moment_added_to_the_cell_muB": 0.0, "atoms": ["Cl 0.00 0.00 0.00", "Rh 0.02 2.25 -0.07", "Rh 0.00 0.11 2.26", "Rh -2.06 -0.06 -0.98", "Rh 2.07 -0.06 -0.98", "Rh -0.01 -2.29 0.57", "Rh 0.04 0.02 -2.99", "Rh 1.22 -2.31 -1.81", "Rh -1.24 -2.31 -1.81", "Rh 2.49 -2.24 0.53", "Rh -2.51 -2.24 0.53", "Rh -1.68 2.13 2.21", "Rh 1.70 2.13 2.20", "Rh -3.21 0.04 1.47", "Rh 3.24 0.04 1.46", "Rh -1.56 2.09 -2.49", "Rh 1.59 2.11 -2.48", "Rh -3.00 2.21 -0.12", "Rh 3.03 2.21 -0.12", "Rh -1.28 -2.22 2.85", "Rh 1.25 -2.24 2.85"]}, "in_the_perfect_crystal": {"nearest_atoms": "6 Rh at 2.13–2.14 Å", "host_atoms_that_moved_over_0.3_bonds": 0, "Lowdin_charge_e": 0.6, "moment_added_to_the_cell_muB": 0.0, "atoms": ["Cl 0.00 0.00 0.00", "Rh 0.00 -1.24 -1.73", "Rh 0.00 1.24 1.73", "Rh 1.51 -1.24 0.86", "Rh -1.51 1.24 -0.86", "Rh 1.51 1.24 -0.86", "Rh -1.51 -1.23 0.87", "Rh 0.00 1.11 -3.12", "Rh 0.00 -1.11 3.12", "Rh 2.72 1.11 1.56", "Rh -2.73 -1.11 -1.56", "Rh 2.73 -1.11 -1.56", "Rh 0.00 3.34 0.00", "Rh 0.00 -3.34 0.00", "Rh -2.73 1.11 1.57"]}}, "run_times": ["PBEsol relaxation of the host alone in the dipole's cell, with a search for lower electronic states, in our DFT code (744 atoms): 226 s on one H200.", "a search of a defect's sites and shapes, with the learned potential PET-MAD, 2 runs (288 to 744 atoms): 327 to 572 s each on 16 vCPUs (AMD EPYC).", "PBEsol relaxation of the defect in the dipole's cell, with a search for lower electronic states, in our DFT code, 4 runs (745 atoms): 228 to 253 s each on one H100.", "PBEsol single point of the host alone in the dipole's cell, on a finer mesh, in our DFT code (744 atoms): 194 s on one H200.", "PBEsol single point of the defect in the dipole's cell, on a finer mesh, in our DFT code, which lacked memory, which ended unfinished: 5 s on 32 vCPUs (AMD EPYC).", "PBEsol single point of the host alone in the dipole's cell, on a finer mesh, in our DFT code (744 atoms): 136 s on one H100.", "PBEsol single point of the defect in the dipole's cell, on a finer mesh, in our DFT code (745 atoms): 257 s on one H100.", "r²SCAN single point of the defect in the dipole's cell, with a search for lower electronic states, in our DFT code (745 atoms): 406 s on one H100.", "r²SCAN single point of the host alone in the dipole's cell, with a search for lower electronic states, in our DFT code (744 atoms): 344 s on one H200.", "RPBE single point of the defect in the dipole's cell, with a search for lower electronic states, in our DFT code (745 atoms): 215 s on one H100.", "RPBE single point of the host alone in the dipole's cell, with a search for lower electronic states, in our DFT code (744 atoms): 210 s on one H200.", "PBEsol relaxation of the host alone in the perfect supercell, with a search for lower electronic states, in our DFT code (288 atoms): 783 s on 16 vCPUs (AMD EPYC).", "PBEsol relaxation of the defect in the perfect supercell, with a search for lower electronic states, in our DFT code (289 atoms): 4,759 s on 16 vCPUs (Intel Xeon).", "PBEsol single point of the host alone in the perfect supercell, on a finer mesh, in our DFT code (288 atoms): 35 s on one H200.", "PBEsol single point of the defect in the perfect supercell, on a finer mesh, in our DFT code (289 atoms): 39 s on one H100.", "r²SCAN single point of the defect in the perfect supercell, with a search for lower electronic states, in our DFT code (289 atoms): 45 s on one H100.", "r²SCAN single point of the host alone in the perfect supercell, with a search for lower electronic states, in our DFT code (288 atoms): 1,391 s on 16 vCPUs (AMD EPYC).", "RPBE single point of the defect in the perfect supercell, with a search for lower electronic states, in our DFT code (289 atoms): 29 s on one H100.", "RPBE single point of the host alone in the perfect supercell, with a search for lower electronic states, in our DFT code (288 atoms): 789 s on 16 vCPUs (AMD EPYC)."]}